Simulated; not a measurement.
{"material": "Ia-3 Lu₂O₃(110) on Fm-3m PbS(110)", "family": "junctions of semiconductors and insulators", "design": {"substrate": "PbS", "film": "Lu2O3", "fit": 1}, "method": "One abrupt interface between two stoichiometric slabs in vacuum, at 0 K, with the film strained to the substrate. Indices are on the axes of each space group's standard setting. Each crystal was relaxed beforehand in r²SCAN+rVV10 in VASP. The learned potential PET-MAD ranked its faces and endings, and with D3 chose the arrangement, and but for magnetic metals and some other magnets set the film's thinning and inner displacements and each slab's far face, which DFT holds as they are. r²SCAN+rVV10 in our DFT code (PAW, 480 eV, dipole correction) relaxed up to 6 Å on each side of the interface, and the same atoms of each slab alone, for up to three pairs of endings. The values are those of the pair with the highest work of separation less the cost of its two cuts, which is the potential's less what the bare slabs gain in DFT. Band edges are those of the unstrained bulk crystals in HSE06, plus any spin–orbit shift, lined up by the atoms' potentials in each slab's middle, and followed to the interface along any field there. The spin–orbit shifts of PbS are HSE06's own, on that build. They're how far the whole zone's edges move, against the mean potential, when the coupling is turned on. The spin–orbit shifts of Lu₂O₃ are from r²SCAN in VASP.", "check_against_measurements": {"summary": "The valence offsets were compared with published measurements on 103 pairs, whatever face was measured, and the conduction offsets on 40, many of them derived from measured gaps. They were 0.91 and 0.93 eV off (root mean square). Half of the valence offsets were within 0.38 eV, but 19 missed by over 1 eV, and the worst by 3.9 eV. Sorted afterwards, those with a face that is said to be made neutral by a partly filled plane, or with a warning of a field, did no better than predicting no change, and those with a gap of over 6 eV were about 1.2 eV off. The work and the dipole are unchecked. About a fifth of the library was added after this comparison: most of its magnets, ordered alloys and semimetals, every crystal of over 24 atoms, and those with Pr, Nd or a noble gas.", "properties": {"valence offset": {"bar": "missed, with a mean error in a change of 0.92 eV, against a bar of 0.35 and 1.76 for predicting no change", "least_change_taken_as_resolved": "0.95 eV"}, "conduction offset": {"bar": "missed, with a mean error in a change of 0.70 eV, against a bar of 0.35 and 1.42 for predicting no change", "least_change_taken_as_resolved": "0.95 eV"}}}, "known_limit": "Where our DFT code holds a lanthanide's 4f shell in the core, it uses pslibrary's PAW files with an added f projector. That projector was set by agreement with VASP, so a repeat in VASP isn't wholly independent. Our DFT code often warns that a k-mesh, which is shifted off Γ, lacks the crystal's symmetry. For 107 bulk crystals with that warning, the HSE06 gaps were within 0.1 eV of VASP's. Its effect on the slabs is untested.", "warnings": ["The 4f electrons of Lu are held in the core, as for a trivalent atom, by pslibrary's PAW files with an added f projector that was set by agreement with VASP.", "Only those faces of Lu₂O₃ that have small cells were tried, so it may have one of lower energy.", "Nothing tests how far the two crystals would react in time, or whether this interface could be grown. Other faces, endings or oxygen contents can give very different values."], "caution": "Some of these results are doubtful; see the notes after them.", "substrate": {"formula": "PbS", "space_group": "Fm-3m", "lattice_lengths_A": [5.944, 5.944, 5.944], "face": "(110)", "cells_in_the_ending": 1, "outer_planes_before_relaxing": "PbS, PbS at 2.1 Å", "on_the_relaxed_bare_face": "each element's outermost atom lies at a depth of 0.0 Å for Pb and 0.1 Å for S", "hse06_gap_eV": 0.3, "r2scan_rvv10_gap_without_spin_orbit_coupling_eV": 0.59, "spin_orbit_coupling_included": true, "bare_ionisation_energy_eV": 4.56, "bare_electron_affinity_eV": 4.26}, "film": {"formula": "Lu2O3", "space_group": "Ia-3", "lattice_lengths_A": null, "face": "(110)", "cells_in_the_ending": 1, "outer_planes_before_relaxing": "Lu₃O₃, LuO₃ at 0.4 Å, LuO₃ at 1.8 Å, Lu₃O₂ at 2.2 Å", "on_the_relaxed_bare_face": "each element's outermost atom lies at a depth of 0.0 Å for O and 0.1 Å for Lu", "note": "The lattice lengths are the unstrained crystal's, and the bare levels the strained film's.", "hse06_gap_eV": 5.72, "r2scan_rvv10_gap_without_spin_orbit_coupling_eV": 4.64, "spin_orbit_coupling_included": true, "bare_ionisation_energy_eV": 6.03, "bare_electron_affinity_eV": 0.31}, "fit": null, "values": {"valence_offset_eV": -2.49, "conduction_offset_eV": 2.93, "work_of_separation_J_per_m2": 0.82, "shortest_distance_across_A": 2.26, "interface_dipole_eV": -1.02, "alignment": "straddling (type I), with the lower conduction edge in PbS and the higher valence edge in PbS"}, "standard_errors": {}, "definitions": {"valence_offset_eV": "The film's valence edge less the substrate's.", "conduction_offset_eV": "The film's conduction edge less the substrate's.", "work_of_separation_J_per_m2": "The energy to part the interface into two relaxed slabs, with the film still strained.", "shortest_distance_across_A": "The shortest distance between an atom of the substrate and one of the film.", "interface_dipole_eV": "How far joining raises the film's levels against the substrate's, from where a common vacuum level puts them."}, "search": ["the learned potential PET-MAD, with D3's dispersion, relaxed 32 placings of 2 pairs of endings, and has a work of separation of 0.81 J/m² for this one", "PbS ends, before relaxing and in one cell of its face, in PbS, PbS at 2.1 Å", "Lu₂O₃ ends, before relaxing and in one cell of its face, in Lu₃O₃, LuO₃ at 0.4 Å, LuO₃ at 1.8 Å, Lu₃O₂ at 2.2 Å"], "other_endings": ["in the same DFT with Lu₂O₃ ending in LuO₃, Lu₃O₂ at 0.4 Å, O at 0.6 Å, Lu₃O₃ at 2.0 Å, which ranks 0.05 J/m² behind: valence offset −2.69 eV, conduction offset +2.73 eV, dipole −1.02 eV and work of separation 0.77 J/m², with a bare ionisation energy of 6.23 eV for Lu₂O₃ and O–Pb nearest across (its joined cell's furthest atom, of Pb, moved 2.14 Å; less sure, for a rearranged joined cell)"], "bonding": "shortest distance across 2.26 Å (O–Pb, the film's atom first); contacts within 1.17 times their covalent radii and 0.7 Å of both atoms' shortest: O–Pb 2.7 per nm² at 2.26–2.37 Å, Lu–S 4.0 per nm² at 2.83–3.05 Å, Lu–Pb 4.0 per nm² at 3.23–3.67 Å", "structure": {"cell_A": [[8.407, 5.944, 0.0], [-8.407, 11.889, 0.0], [0.0, 0.0, 53.76]], "symbols": "Pb S Pb S Pb S Pb S Pb S Pb S Pb S Pb S Pb S Pb S Pb S Pb S Pb S Pb S Pb S Pb S Pb S Pb S Pb S Pb S Pb S Pb S Pb S Pb S Pb S Pb S Pb S Pb S Pb S Pb S Pb S Pb S Pb S Pb S Pb S Pb S Pb S Pb S Pb S Pb S Pb S Pb S Pb S Pb S Pb S Pb S Pb S Pb S Pb S Pb S Pb S Pb S Pb S Pb S Pb S Pb S Pb S Pb S Pb S Pb S Pb S Pb S Pb S Pb S Pb S Pb S O Lu O O Lu Lu O O Lu O Lu O O O Lu Lu O O O Lu O Lu O O Lu Lu O O Lu O Lu O O O Lu Lu O O O Lu O Lu O O Lu Lu O O Lu O Lu O O O Lu Lu O O O Lu O Lu O O Lu Lu O O Lu O Lu O O O Lu Lu O O O Lu O Lu O O Lu Lu O O Lu O Lu O O O Lu Lu O O O Lu O Lu O O Lu Lu O O Lu O Lu O O O Lu Lu O O O Lu O Lu O O Lu Lu O O Lu O Lu O O O Lu Lu O O O Lu O Lu O O Lu Lu O O Lu O Lu O O O Lu Lu O O O Lu O Lu O O Lu Lu O O Lu O Lu O O O Lu Lu O O O Lu O Lu O O Lu Lu O O Lu O Lu O O O Lu Lu O O O Lu", "substrate_atoms": 132, "positions_from_the_learned_potential_A": [[-4.2, 6.17, 6.85], [-4.21, 8.83, 6.93], [-2.1, 8.96, 8.77], [-2.1, 5.98, 8.7], [-4.2, 6.03, 11.07], [-4.2, 8.81, 11.1], [-2.1, 8.92, 13.09], [-2.1, 5.94, 13.09], [-4.2, 5.94, 15.19], [-4.2, 8.92, 15.19], [-2.1, 8.92, 17.3], [-2.1, 5.94, 17.3], [-4.2, 5.94, 19.4], [-4.2, 8.92, 19.4], [-2.1, 8.92, 21.5], [-2.1, 5.94, 21.5], [4.09, 11.93, 23.59], [-4.23, 8.91, 23.59], [-2.14, 8.95, 25.61], [-2.16, 5.91, 25.75], [-4.19, 5.96, 27.65], [-4.03, 9.11, 27.69], [-4.2, 12.11, 6.85], [-4.21, 14.77, 6.93], [-2.1, 14.9, 8.77], [-2.1, 11.92, 8.7], [-4.2, 11.97, 11.07], [-4.2, 14.76, 11.1], [-2.1, 14.86, 13.09], [-2.1, 11.89, 13.09], [-4.2, 11.89, 15.19], [4.2, 2.97, 15.19], [-2.1, 14.86, 17.3], [-2.1, 11.89, 17.3], [-4.2, 11.89, 19.4], [4.2, 2.97, 19.4], [-2.1, 14.86, 21.5], [-2.1, 11.89, 21.5], [-4.2, 11.89, 23.58], [-4.15, 14.88, 23.61], [-1.93, 14.82, 26.05], [-2.15, 11.86, 25.69], [-4.22, 11.86, 27.49], [4.14, 2.98, 27.79], [0.0, 0.22, 6.85], [-0.0, 2.88, 6.93], [2.1, 3.02, 8.77], [-6.3, 11.92, 8.7], [-0.0, 0.08, 11.07], [0.0, 2.87, 11.1], [2.1, 2.97, 13.09], [-6.3, 11.89, 13.09], [0.0, 0.0, 15.19], [-0.0, 2.97, 15.19], [2.1, 2.97, 17.3], [-6.3, 11.89, 17.3], [0.0, 0.0, 19.4], [-0.0, 2.97, 19.4], [2.1, 2.97, 21.5], [-6.3, 11.89, 21.5], [0.03, 17.76, 23.57], [-0.0, 3.04, 23.54], [2.18, 2.91, 25.64], [-6.26, 11.89, 25.66], [0.34, 0.68, 28.43], [-0.06, 3.16, 27.63], [0.0, 6.17, 6.85], [-0.0, 8.83, 6.93], [2.1, 8.96, 8.77], [2.1, 5.98, 8.7], [-0.0, 6.03, 11.07], [0.0, 8.81, 11.1], [2.1, 8.92, 13.09], [2.1, 5.94, 13.09], [-0.0, 5.94, 15.19], [0.0, 8.92, 15.19], [2.1, 8.92, 17.3], [2.1, 5.94, 17.3], [-0.0, 5.94, 19.4], [0.0, 8.92, 19.4], [2.1, 8.92, 21.5], [2.1, 5.94, 21.5], [0.0, 5.91, 23.41], [0.01, 8.98, 23.49], [2.17, 9.02, 25.76], [2.17, 5.92, 25.69], [0.02, 5.85, 27.4], [-0.03, 8.59, 27.75], [0.0, 12.11, 6.85], [-0.0, 14.77, 6.93], [-6.31, 8.96, 8.77], [2.1, 11.92, 8.7], [-0.0, 11.97, 11.07], [0.0, 14.76, 11.1], [-6.3, 8.92, 13.09], [2.1, 11.89, 13.09], [-0.0, 11.89, 15.19], [0.0, 14.86, 15.19], [-6.3, 8.92, 17.3], [2.1, 11.89, 17.3], [-0.0, 11.89, 19.4], [0.0, 14.86, 19.4], [-6.3, 8.92, 21.5], [2.1, 11.89, 21.5], [-0.03, 11.88, 23.57], [0.0, 14.91, 23.63], [2.0, 14.9, 26.02], [2.21, 11.92, 25.83], [-0.54, 10.96, 28.57], [0.1, 14.93, 28.11], [4.2, 6.17, 6.85], [4.2, 8.83, 6.93], [-2.1, 3.02, 8.77], [6.31, 5.98, 8.7], [4.2, 6.03, 11.07], [4.21, 8.81, 11.1], [-2.1, 2.97, 13.09], [6.3, 5.94, 13.09], [4.2, 5.94, 15.19], [4.2, 8.92, 15.19], [-2.1, 2.97, 17.3], [6.3, 5.94, 17.3], [4.2, 5.94, 19.4], [4.2, 8.92, 19.4], [-2.1, 2.97, 21.5], [6.3, 5.94, 21.5], [4.3, 5.9, 23.58], [4.17, 8.93, 23.6], [6.2, 8.82, 25.75], [6.21, 5.87, 25.9], [4.14, 5.65, 27.62], [4.16, 9.13, 27.67], [2.03, 9.39, 46.91], [3.89, 4.56, 46.67], [4.14, 6.68, 46.82], [-0.54, 3.07, 46.68], [2.0, 7.3, 46.5], [-2.2, 4.32, 46.47], [4.38, 11.38, 46.66], [-0.12, 16.69, 46.32], [0.09, 9.98, 46.33], [1.93, 5.04, 46.29], [3.18, 10.11, 45.24], [-1.19, 5.31, 44.97], [4.94, 4.8, 44.91], [5.26, 9.24, 44.93], [4.87, 7.08, 44.83], [0.63, 12.97, 44.92], [7.0, 6.73, 44.67], [2.77, 7.94, 44.63], [1.2, 10.86, 44.68], [-1.29, 16.39, 44.58], [1.95, 13.83, 43.33], [-2.38, 4.48, 43.19], [3.82, 11.0, 43.25], [0.2, 8.02, 43.05], [-0.12, 1.31, 42.98], [4.06, 4.27, 42.97], [-0.46, 3.5, 42.91], [4.3, 6.48, 42.75], [2.11, 7.05, 42.76], [-2.24, 15.5, 42.64], [1.05, 13.0, 41.4], [6.94, 6.6, 41.33], [5.39, 9.56, 41.32], [1.15, 10.72, 41.25], [3.29, 10.42, 41.16], [-0.91, 16.36, 41.17], [2.86, 8.3, 41.09], [3.18, 12.68, 41.01], [0.91, 6.21, 41.0], [4.98, 7.44, 40.93], [-2.16, 6.48, 39.68], [-0.28, 1.5, 39.6], [-0.11, 12.68, 39.6], [3.93, 6.2, 39.45], [-2.24, 4.28, 39.36], [1.97, 7.25, 39.36], [0.0, 8.29, 39.28], [4.03, 10.74, 39.13], [-4.2, 7.05, 39.12], [6.08, 8.02, 39.04], [-1.05, 15.97, 37.8], [3.02, 8.29, 37.73], [0.74, 10.73, 37.72], [1.06, 6.2, 37.64], [0.63, 13.0, 37.56], [4.84, 7.05, 37.56], [2.78, 12.7, 37.48], [-1.46, 4.94, 37.4], [5.4, 4.93, 37.39], [2.87, 10.42, 37.32], [6.17, 7.9, 36.08], [1.83, 7.44, 35.99], [-0.36, 16.95, 35.99], [4.39, 10.99, 35.84], [4.06, 4.28, 35.76], [-0.14, 10.22, 35.76], [3.74, 6.48, 35.67], [0.08, 12.41, 35.52], [-2.1, 4.08, 35.52], [1.96, 9.57, 35.44], [5.26, 7.08, 34.18], [2.73, 12.54, 34.1], [1.2, 6.56, 34.08], [5.35, 4.78, 34.02], [-0.92, 16.35, 33.94], [3.3, 10.4, 33.91], [-1.32, 5.33, 33.86], [7.41, 6.75, 33.75], [5.13, 9.22, 33.77], [0.77, 13.41, 33.74], [2.09, 9.4, 32.35], [3.95, 4.44, 32.34], [4.09, 6.7, 32.41], [-0.31, 3.25, 32.12], [1.96, 7.18, 32.05], [-2.28, 4.4, 32.02], [4.13, 11.26, 31.98], [-0.21, 16.69, 31.85], [0.06, 10.07, 31.89], [1.87, 4.97, 31.67], [3.16, 9.84, 30.49], [-1.05, 5.41, 30.36], [5.01, 4.83, 30.52], [5.19, 9.07, 30.69], [4.84, 7.05, 30.42], [0.61, 13.18, 30.41], [7.08, 6.6, 30.06], [2.79, 7.73, 30.18], [1.31, 11.09, 30.04], [-1.43, 16.21, 30.16], [-6.38, 12.37, 46.91], [-4.52, 7.54, 46.67], [-4.27, 9.65, 46.82], [-0.54, 11.99, 46.68], [-6.41, 10.27, 46.5], [-2.2, 13.23, 46.47], [-4.03, 14.35, 46.66], [-0.12, 7.77, 46.32], [0.09, 1.07, 46.33], [1.93, 13.96, 46.29], [-5.23, 13.08, 45.24], [-1.19, 14.23, 44.97], [-3.47, 7.77, 44.91], [-3.14, 12.21, 44.93], [-3.54, 10.05, 44.83], [0.63, 4.05, 44.92], [-1.41, 9.71, 44.67], [-5.64, 10.92, 44.63], [1.2, 1.94, 44.68], [-1.29, 7.47, 44.58], [1.95, 4.92, 43.33], [-2.38, 13.4, 43.19], [-4.59, 13.97, 43.25], [0.2, 16.94, 43.05], [-0.12, 10.23, 42.98], [-4.35, 7.25, 42.97], [-0.46, 12.41, 42.91], [-4.1, 9.45, 42.75], [-6.29, 10.02, 42.76], [-2.24, 6.58, 42.64], [1.05, 4.08, 41.4], [-1.47, 9.57, 41.33], [-3.01, 12.53, 41.32], [1.15, 1.8, 41.25], [-5.11, 13.39, 41.16], [-0.91, 7.45, 41.17], [-5.54, 11.27, 41.09], [3.18, 3.77, 41.01], [0.91, 15.12, 41.0], [-3.43, 10.41, 40.93], [-2.16, 15.39, 39.68], [-0.28, 10.41, 39.6], [-0.11, 3.76, 39.6], [-4.48, 9.18, 39.45], [-2.24, 13.19, 39.36], [-6.44, 10.22, 39.36], [0.0, 17.21, 39.28], [-4.37, 13.71, 39.13], [4.21, 4.08, 39.12], [-2.32, 10.99, 39.04], [-1.05, 7.06, 37.8], [-5.39, 11.26, 37.73], [0.74, 1.81, 37.72], [1.06, 15.12, 37.64], [0.63, 4.08, 37.56], [-3.57, 10.02, 37.56], [2.78, 3.78, 37.48], [-1.46, 13.86, 37.4], [-3.01, 7.9, 37.39], [-5.53, 13.39, 37.32], [-2.24, 10.88, 36.08], [-6.58, 10.42, 35.99], [-0.36, 8.04, 35.99], [-4.02, 13.96, 35.84], [-4.34, 7.25, 35.76], [-0.14, 1.3, 35.76], [-4.67, 9.45, 35.67], [0.08, 3.49, 35.52], [-2.1, 13.0, 35.52], [-6.45, 12.54, 35.44], [-3.15, 10.02, 34.18], [2.72, 3.62, 34.1], [1.19, 15.52, 34.08], [-3.05, 7.75, 34.03], [-0.9, 7.45, 33.94], [-5.11, 13.39, 33.96], [-1.33, 14.22, 33.9], [-0.98, 9.74, 33.75], [-3.32, 12.14, 33.82], [0.75, 4.46, 33.69], [-6.35, 12.44, 32.43], [-4.46, 7.42, 32.36], [-4.33, 9.71, 32.4], [-0.19, 12.17, 32.2], [-6.45, 10.25, 32.08], [-2.27, 13.1, 32.1], [-4.18, 14.2, 32.07], [-0.18, 7.8, 31.87], [-0.02, 1.08, 31.83], [1.92, 14.01, 31.74], [-5.19, 12.95, 30.61], [-1.14, 14.25, 30.76], [-3.28, 7.77, 30.62], [-3.21, 12.04, 30.5], [-3.68, 9.96, 30.36], [0.55, 4.0, 30.35], [-1.41, 9.79, 30.31], [-5.69, 10.9, 30.16], [1.29, 1.95, 30.14], [-1.32, 7.54, 30.14]], "relaxed_positions_A": [[-4.2, 6.17, 6.85], [-4.21, 8.83, 6.93], [-2.1, 8.96, 8.77], [-2.1, 5.98, 8.7], [-4.2, 6.03, 11.07], [-4.2, 8.81, 11.1], [-2.1, 8.92, 13.09], [-2.1, 5.94, 13.09], [-4.2, 5.94, 15.19], [-4.2, 8.92, 15.19], [-2.1, 8.92, 17.3], [-2.1, 5.94, 17.3], [-4.2, 5.94, 19.4], [-4.2, 8.92, 19.4], [-2.1, 8.92, 21.5], [-2.1, 5.94, 21.5], [4.11, 11.92, 23.58], [-4.22, 8.9, 23.57], [-2.13, 8.94, 25.62], [-2.13, 5.94, 25.75], [-4.17, 5.96, 27.65], [-4.05, 9.1, 27.7], [-4.2, 12.11, 6.85], [-4.21, 14.77, 6.93], [-2.1, 14.9, 8.77], [-2.1, 11.92, 8.7], [-4.2, 11.97, 11.07], [-4.2, 14.76, 11.1], [-2.1, 14.86, 13.09], [-2.1, 11.89, 13.09], [-4.2, 11.89, 15.19], [4.2, 2.97, 15.19], [-2.1, 14.86, 17.3], [-2.1, 11.89, 17.3], [-4.2, 11.89, 19.4], [4.2, 2.97, 19.4], [-2.1, 14.86, 21.5], [-2.1, 11.89, 21.5], [-4.19, 11.88, 23.58], [-4.17, 14.88, 23.58], [-1.93, 14.8, 26.06], [-2.15, 11.88, 25.68], [-4.22, 11.85, 27.48], [4.11, 2.97, 27.79], [0.0, 0.22, 6.85], [-0.0, 2.88, 6.93], [2.1, 3.02, 8.77], [-6.3, 11.92, 8.7], [-0.0, 0.08, 11.07], [0.0, 2.87, 11.1], [2.1, 2.97, 13.09], [-6.3, 11.89, 13.09], [0.0, 0.0, 15.19], [0.0, 2.97, 15.19], [2.1, 2.97, 17.3], [-6.3, 11.89, 17.3], [0.0, 0.0, 19.4], [0.0, 2.97, 19.4], [2.1, 2.97, 21.5], [-6.3, 11.89, 21.5], [0.03, 17.75, 23.58], [-0.02, 3.04, 23.53], [2.17, 2.89, 25.64], [-6.26, 11.9, 25.64], [0.35, 0.67, 28.45], [-0.07, 3.15, 27.65], [0.0, 6.17, 6.85], [-0.0, 8.83, 6.93], [2.1, 8.96, 8.77], [2.1, 5.98, 8.7], [-0.0, 6.03, 11.07], [0.0, 8.81, 11.1], [2.1, 8.92, 13.09], [2.1, 5.94, 13.09], [0.0, 5.94, 15.19], [0.0, 8.92, 15.19], [2.1, 8.92, 17.3], [2.1, 5.94, 17.3], [0.0, 5.94, 19.4], [0.0, 8.92, 19.4], [2.1, 8.92, 21.5], [2.1, 5.94, 21.5], [-0.0, 5.9, 23.43], [0.0, 9.0, 23.49], [2.17, 9.01, 25.77], [2.17, 5.93, 25.66], [0.05, 5.84, 27.39], [-0.08, 8.56, 27.78], [0.0, 12.11, 6.85], [-0.0, 14.77, 6.93], [-6.31, 8.96, 8.77], [2.1, 11.92, 8.7], [-0.0, 11.97, 11.07], [0.0, 14.76, 11.1], [-6.3, 8.92, 13.09], [2.1, 11.89, 13.09], [0.0, 11.89, 15.19], [0.0, 14.86, 15.19], [-6.3, 8.92, 17.3], [2.1, 11.89, 17.3], [0.0, 11.89, 19.4], [0.0, 14.86, 19.4], [-6.3, 8.92, 21.5], [2.1, 11.89, 21.5], [-0.03, 11.87, 23.58], [-0.0, 14.92, 23.63], [1.99, 14.89, 26.02], [2.2, 11.94, 25.84], [-0.57, 10.94, 28.59], [0.08, 14.93, 28.1], [4.2, 6.17, 6.85], [4.2, 8.83, 6.93], [-2.1, 3.02, 8.77], [6.31, 5.98, 8.7], [4.2, 6.03, 11.07], [4.21, 8.81, 11.1], [-2.1, 2.97, 13.09], [6.3, 5.94, 13.09], [4.2, 5.94, 15.19], [4.2, 8.92, 15.19], [-2.1, 2.97, 17.3], [6.3, 5.94, 17.3], [4.2, 5.94, 19.4], [4.2, 8.92, 19.4], [-2.1, 2.97, 21.5], [6.3, 5.94, 21.5], [4.3, 5.88, 23.57], [4.16, 8.93, 23.59], [6.19, 8.82, 25.76], [6.2, 5.89, 25.91], [4.1, 5.66, 27.61], [4.15, 9.14, 27.68], [2.03, 9.39, 46.84], [3.88, 4.55, 46.6], [4.14, 6.67, 46.75], [-0.54, 3.07, 46.61], [2.0, 7.29, 46.43], [-2.2, 4.31, 46.4], [4.38, 11.37, 46.58], [-0.12, 16.68, 46.24], [0.08, 9.97, 46.26], [1.93, 5.03, 46.22], [3.18, 10.1, 45.17], [-1.19, 5.3, 44.9], [4.94, 4.79, 44.84], [5.26, 9.23, 44.86], [4.87, 7.07, 44.76], [0.63, 12.96, 44.85], [7.0, 6.73, 44.6], [2.77, 7.94, 44.56], [1.2, 10.85, 44.61], [-1.29, 16.38, 44.51], [1.95, 13.82, 43.26], [-2.39, 4.47, 43.12], [3.82, 10.99, 43.17], [0.2, 8.02, 42.98], [-0.12, 1.3, 42.91], [4.06, 4.27, 42.89], [-0.46, 3.49, 42.84], [4.3, 6.47, 42.67], [2.11, 7.04, 42.68], [-2.24, 15.49, 42.57], [1.05, 12.99, 41.33], [6.94, 6.59, 41.26], [5.39, 9.55, 41.25], [1.15, 10.71, 41.17], [3.29, 10.41, 41.09], [-0.91, 16.35, 41.09], [2.86, 8.29, 41.01], [3.18, 12.68, 40.93], [0.91, 6.2, 40.92], [4.98, 7.43, 40.85], [-2.16, 6.47, 39.61], [-0.28, 1.49, 39.53], [-0.11, 12.67, 39.53], [3.93, 6.2, 39.38], [-2.24, 4.27, 39.29], [1.96, 7.24, 39.29], [-0.0, 8.28, 39.2], [4.03, 10.73, 39.05], [-4.2, 7.05, 39.05], [6.08, 8.01, 38.97], [-1.05, 15.97, 37.72], [3.01, 8.28, 37.66], [0.74, 10.72, 37.65], [1.06, 6.2, 37.57], [0.63, 12.99, 37.49], [4.83, 7.04, 37.49], [2.78, 12.69, 37.41], [-1.46, 4.93, 37.33], [5.39, 4.92, 37.32], [2.87, 10.41, 37.25], [6.17, 7.9, 36.0], [1.83, 7.43, 35.92], [-0.36, 16.94, 35.92], [4.39, 10.98, 35.77], [4.06, 4.27, 35.68], [-0.14, 10.21, 35.68], [3.74, 6.47, 35.6], [0.08, 12.4, 35.45], [-2.1, 4.08, 35.45], [1.96, 9.56, 35.36], [5.26, 7.06, 34.13], [2.73, 12.53, 34.05], [1.18, 6.56, 34.03], [5.35, 4.78, 33.98], [-0.93, 16.34, 33.89], [3.31, 10.4, 33.87], [-1.31, 5.32, 33.81], [7.4, 6.74, 33.71], [5.13, 9.21, 33.73], [0.77, 13.4, 33.69], [2.09, 9.4, 32.32], [3.94, 4.44, 32.31], [4.07, 6.68, 32.39], [-0.31, 3.24, 32.1], [1.96, 7.19, 32.03], [-2.28, 4.38, 32.0], [4.15, 11.25, 31.96], [-0.19, 16.7, 31.84], [0.06, 10.06, 31.86], [1.86, 4.98, 31.66], [3.18, 9.82, 30.49], [-1.06, 5.41, 30.39], [5.04, 4.84, 30.53], [5.18, 9.06, 30.7], [4.84, 7.05, 30.43], [0.6, 13.17, 30.4], [7.1, 6.59, 30.07], [2.82, 7.73, 30.18], [1.29, 11.08, 30.05], [-1.41, 16.21, 30.16], [-6.38, 12.36, 46.84], [-4.52, 7.53, 46.6], [-4.27, 9.64, 46.75], [-0.54, 11.98, 46.61], [-6.41, 10.26, 46.43], [-2.2, 13.22, 46.4], [-4.03, 14.34, 46.58], [-0.12, 7.76, 46.24], [0.08, 1.06, 46.26], [1.93, 13.95, 46.22], [-5.23, 13.07, 45.17], [-1.19, 14.22, 44.9], [-3.47, 7.76, 44.84], [-3.15, 12.2, 44.86], [-3.54, 10.04, 44.76], [0.63, 4.04, 44.85], [-1.41, 9.7, 44.6], [-5.64, 10.91, 44.56], [1.2, 1.94, 44.61], [-1.29, 7.47, 44.51], [1.95, 4.91, 43.26], [-2.39, 13.39, 43.12], [-4.59, 13.96, 43.17], [0.2, 16.93, 42.98], [-0.12, 10.22, 42.91], [-4.35, 7.24, 42.89], [-0.46, 12.41, 42.84], [-4.11, 9.44, 42.67], [-6.29, 10.01, 42.68], [-2.24, 6.57, 42.57], [1.05, 4.07, 41.33], [-1.47, 9.56, 41.26], [-3.01, 12.52, 41.25], [1.15, 1.8, 41.17], [-5.11, 13.38, 41.09], [-0.91, 7.44, 41.09], [-5.54, 11.26, 41.01], [3.18, 3.76, 40.93], [0.91, 15.12, 40.92], [-3.43, 10.4, 40.85], [-2.16, 15.38, 39.61], [-0.28, 10.41, 39.53], [-0.11, 3.75, 39.53], [-4.48, 9.17, 39.38], [-2.24, 13.19, 39.29], [-6.44, 10.21, 39.29], [-0.0, 17.2, 39.2], [-4.38, 13.7, 39.05], [4.2, 4.07, 39.05], [-2.32, 10.99, 38.97], [-1.05, 7.05, 37.72], [-5.39, 11.26, 37.66], [0.74, 1.8, 37.65], [1.06, 15.11, 37.57], [0.63, 4.07, 37.49], [-3.57, 10.02, 37.49], [2.78, 3.77, 37.41], [-1.46, 13.85, 37.33], [-3.01, 7.89, 37.32], [-5.53, 13.38, 37.25], [-2.24, 10.87, 36.0], [-6.58, 10.41, 35.92], [-0.36, 8.03, 35.92], [-4.02, 13.95, 35.77], [-4.34, 7.24, 35.68], [-0.14, 1.3, 35.68], [-4.67, 9.44, 35.6], [0.08, 3.48, 35.45], [-2.1, 12.99, 35.45], [-6.45, 12.53, 35.36], [-3.15, 10.01, 34.14], [2.72, 3.63, 34.05], [1.18, 15.51, 34.04], [-3.05, 7.75, 33.98], [-0.9, 7.44, 33.89], [-5.1, 13.39, 33.92], [-1.33, 14.21, 33.85], [-0.98, 9.72, 33.71], [-3.32, 12.13, 33.77], [0.75, 4.46, 33.65], [-6.35, 12.42, 32.4], [-4.47, 7.42, 32.33], [-4.35, 9.68, 32.38], [-0.21, 12.17, 32.16], [-6.45, 10.24, 32.07], [-2.27, 13.11, 32.08], [-4.18, 14.2, 32.05], [-0.16, 7.81, 31.85], [0.0, 1.07, 31.81], [1.91, 14.0, 31.72], [-5.19, 12.93, 30.62], [-1.13, 14.27, 30.76], [-3.29, 7.78, 30.61], [-3.21, 12.03, 30.5], [-3.67, 9.96, 30.37], [0.54, 4.0, 30.35], [-1.43, 9.77, 30.33], [-5.66, 10.9, 30.18], [1.3, 1.95, 30.16], [-1.33, 7.53, 30.15]], "largest_force_eV_per_A": 0.058}, "notes_on_the_results": {"warnings": ["Spin–orbit coupling may close or invert PbS's gap, so its edges may be out by a few tenths of an eV.", "The joined cell has rearranged, moving an atom of Pb in PbS by 1.4 Å, and another search could end elsewhere.", "The crystals have begun to react or mix, and the values include that. These atoms have lost at least half of their shortest bonds to their own crystal, and are bonded to the other: 1 Pb of PbS (from S to O).", "The comparison with measurements had no search of the whole zone, and took every spin–orbit shift from r²SCAN, so it doesn't test how the edges of PbS are found here."], "why_null": "Values of lattice_lengths_A and fit that aren't known to be sound are left out."}, "run_times": ["structure search with the learned potential PET-MAD and D3 (332 atoms): 706 s on 16 vCPUs (AMD EPYC).", "r²SCAN+rVV10 potentials and edges of a bulk crystal in our DFT code (2 atoms): 5 s on 16 vCPUs (AMD EPYC).", "HSE06 band edges of a bulk crystal in our DFT code (2 atoms): 8 s on 16 vCPUs (AMD EPYC).", "r²SCAN+rVV10 potentials and edges of a bulk crystal in our DFT code (40 atoms): 13 s on 16 vCPUs (AMD EPYC).", "HSE06 band edges of a bulk crystal in our DFT code (40 atoms): 102 s on 60 vCPUs (AMD EPYC).", "r²SCAN+rVV10 relaxation of a slab in our DFT code, 3 runs (332 atoms): 3,668 to 4,354 s each on 60 vCPUs (AMD EPYC).", "r²SCAN+rVV10 single point of a slab in our DFT code, 2 runs (332 atoms): 926 to 1,180 s each on 60 vCPUs (AMD EPYC).", "r²SCAN+rVV10 relaxation of a slab in our DFT code (132 atoms): 188 s on 16 vCPUs (AMD EPYC).", "r²SCAN+rVV10 single point of a slab in our DFT code (132 atoms): 100 s on 16 vCPUs (AMD EPYC).", "r²SCAN+rVV10 relaxation of a slab in our DFT code, 2 runs (200 atoms): 2,060 to 2,459 s each on 16 vCPUs (AMD EPYC).", "r²SCAN+rVV10 single point of a slab in our DFT code, 2 runs (200 atoms): 614 to 790 s each on 16 vCPUs (AMD EPYC).", "HSE06 band edges of PbS, at listed points and over the zone, in our DFT code (2 atoms): 9 s on 16 vCPUs (AMD EPYC).", "HSE06 band edges of PbS over the zone, without and with spin–orbit coupling, each started from r²SCAN, in our DFT code (2 atoms): 54 s on 16 vCPUs (Intel Xeon).", "HSE06 band edges of Lu₂O₃, at listed points and over the zone, in our DFT code (40 atoms): 25 s on 16 vCPUs (AMD EPYC)."]}